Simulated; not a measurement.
{"title": "Electromigration barriers: the Hf antisite with a vacancy in HfSi2", "crystal": {"formula": "HfSi2", "structure": "C49", "space group": "Cmcm (63)", "r²SCAN conventional cell's edges in Å, and its angles": [3.656, 14.59, 3.641, 90.0, 90.0, 90.0]}, "method": "Plane-wave PAW DFT in our DFT code, in a periodic cell of 108 sites, at the perfect crystal's lattice at 0 K, with no spin–orbit coupling or zero-point energy. The learned potential PET-MAD proposed the starting structures, and gives none of the values. Structures and vibrations are r²SCAN's, without spin, with 0.25 eV of Gaussian smearing and k-points about 0.24 Å⁻¹ apart. Energies are single points on an interpolated mesh that is three times as fine, extrapolated from 0.15 eV of smearing to none, each with a search for lower electronic and magnetic states at 0.34 Å⁻¹. PBEsol and RPBE take those structures, scaled to their own volumes of the crystal. The smooth cutoff's middle is 360 eV in r²SCAN and 360 eV in the others. Each energy is corrected to zero pressure, by r²SCAN's stress and bulk modulus. The vibrations of form 2, form 3, the saddle of hop 9 and the saddle of hop 10 were run separately, in 56 minutes on an H100, and aren't among its listed runs.", "lab_check": "This method missed its lab check. The main method differed from the measured values of 12 energies of vacancies' formation and migration by 12% on average; 5 elements' activation energies of self-diffusion by 3% on average; 5 elements' diffusion coefficients at high temperatures by a factor of 6.9 on average (all too low); 7 tracers' activation energies in compounds by 27% on average (5 too high); and 4 tracers' diffusion coefficients in compounds by a factor of 110 on average (all too low). Those are in Al, Co, Cu, Mo, MoSi2, Ni2Si, Ni3Al, NiAl, TiAl and W, and we found no firm value for Ru, Rh or Ir. Only the compounds' tracers were outside our limits. Compounds were taken as exactly stoichiometric, though a slight excess of one element can move their energies by more than these misses.", "our_tests": "In r²SCAN, in five or six crystals of high symmetry, cells of over twice the size moved 24 single defects' formation energies by 2% on average (0.13 eV at most), and 10 vacancies' barriers by 2% (0.08 eV). One of those cells' 9 searches for an interstitial missed its lowest form, by 0.2 eV. Denser k-points moved such energies by under 1% on average, and prefactors by up to threefold. A second search, on another potential, repeated 20 of 20 defects' barriers, and VASP's single points differed on 13 by under 1% on average (0.04 eV at most). A search can still miss a lower form or route. ", "about": "As this defect travels it carries 1 Hf atom with it and 2 Si atoms the other way. A migration barrier is the highest saddle of the lowest route found on which the defect advances without end, over the lowest form that has the same atoms, which needn't lie on that route. How much it carries depends on its number too, so the activation energy adds its formation energy, with atoms taken from or given to the bulk. That is an effective energy at 300 °C, with the chemical potentials that the bulk's single defects set at the exact composition. Rates are from classical harmonic transition-state theory, with the forms in equilibrium with each other, and are poor for barriers under about 0.15 eV. All methods use r²SCAN's vibrations of all the free atoms, in which any mode under 1.0 THz counts as that, but for a saddle's unstable one. Diffusion is that of a walk on the listed hops. A hop with no prefactor of its own takes that of r²SCAN's limiting one, and a form with no vibrations of its own takes the entropy of r²SCAN's lowest. The walk's count of parallel paths can be threefold off. The temperatures stand for a working chip, an accelerated test and the hottest step in making its wiring, at zero pressure. The current's force isn't calculated here. Lengths are in Å, volumes in Å³, charges in e and moments in μB. Bader charges are rough, and are left out where the program found their basins unstable.", "search": {"about": "The potential tried hops of near atoms of either element into an empty site, and of two in a chain where one alone fell back. The defect had to stay within about 5 Å across, with at most three further misplaced atoms or empty sites. It sought no saddle over 7 eV. r²SCAN screened the likely hops by single points, and refined the lowest routes by climbing-image elastic bands.", "on the potential": {"forms": 93, "elastic bands": 250}, "in r²SCAN": {"single points": 50, "relaxations": 13, "elastic bands": 11}}, "effective formation energy of its lowest form, eV": {"r²SCAN": 4.07, "PBEsol": 3.85, "RPBE": 3.62, "spread": "0.44 eV, or 11% of their mean size"}, "binding energy of form 1 against its parts far apart (Si vacancy and Hf on Si's site), in eV, positive if bound": {"r²SCAN": -0.02, "PBEsol": 0.28, "RPBE": 0.02}, "supercell": [[10.9682, 0.0, 0.0], [-5.4841, 7.2948, 10.9243], [5.4841, -7.2948, 10.9243]], "perfect crystal, in r²SCAN": {"Si": {"mean Bader charge": -0.73, "mean Bader volume": 17.6}, "Hf": {"mean Bader charge": 1.46, "mean Bader volume": 13.4}}, "forms, with energies over each method's lowest": [{"form": 1, "energy, eV": {"r²SCAN": 0.0, "PBEsol": 0.0, "RPBE": 0.0}, "in r²SCAN": {"parts": [{"part": "Si vacancy", "site's multiplicity and symmetry": "4, m2m", "neighbours": {"Hf": "1 at 1.29, 2 at 2.79, 2 at 3.04", "Si": "3 at 2.52"}, "neighbours in the perfect cell": {"Si": "4 at 2.58", "Hf": "4 at 2.79"}, "neighbours' mean Bader charges": {"Hf": 1.28, "Si": -0.72}}, {"part": "Hf on Si's site", "site's multiplicity and symmetry": "4, m2m", "neighbours": {"Hf": "2 at 2.76", "Si": "4 at 2.84, 2 at 2.98"}, "Bader charge": 1.09, "Bader volume": 17.2}], "the parts' distances from each other, from an antisite's lattice site": [2.58], "other atoms far off any site, with that distance": [["Hf", 1.29]], "structure": {"elements, in order": "Si70Hf37", "positions": [[7.3148, 3.6387, 11.8333], [7.3033, -6.5034, 11.8303], [1.829, -0.764, 2.7396], [1.893, 3.7078, 6.3459], [7.3085, 3.6499, 15.4778], [1.9108, 0.9069, 4.4782], [1.8358, -0.6992, 6.3309], [1.8327, 3.6359, 10.0046], [12.7943, -3.6304, 8.1967], [1.8312, 0.7885, 8.1905], [1.8182, -0.7743, 10.0151], [1.8305, 3.6375, 13.655], [12.7671, -3.6444, 11.8452], [1.8223, 0.763, 11.8346], [1.8085, -0.7862, 13.6565], [7.3087, -3.6447, 6.3741], [12.7798, -3.648, 15.4716], [1.8092, 0.7535, 15.4767], [1.8111, -0.7793, 17.3052], [7.3136, -3.655, 10.0301], [7.285, 3.636, 8.1569], [1.822, 0.7661, 19.1204], [-3.6655, 6.5215, 10.0228], [10.9393, -3.7197, 13.7147], [-0.0037, 3.6394, 11.8283], [11.0455, -6.5641, 11.78], [5.5227, -0.8056, 2.7243], [0.0032, 3.6546, 15.4739], [5.488, 0.7927, 4.5429], [5.4869, -0.7552, 6.364], [5.4949, 3.6329, 10.0181], [5.4737, -3.6332, 8.1891], [5.4889, 0.7781, 8.1948], [5.4793, -0.778, 10.0125], [5.4809, 3.6401, 13.6575], [5.5146, -3.6389, 11.8769], [5.4815, 0.7552, 11.8433], [5.48, -0.7928, 13.6643], [10.9718, -3.6393, 6.3786], [5.5094, -3.5745, 15.4169], [5.4454, 0.8053, 15.4827], [5.4061, -0.7309, 17.3513], [10.9585, -3.6509, 10.0401], [0.01, 3.6509, 8.1665], [5.4748, 0.8023, 19.1342], [0.0091, 6.4922, 9.997], [3.6709, -3.6472, 13.6594], [3.6594, 3.6447, 11.833], [14.641, -6.515, 11.8263], [9.159, -0.7529, 2.7303], [-1.799, 3.6443, 6.3619], [3.6536, 3.6574, 15.4761], [9.1593, 0.7869, 4.5507], [9.146, -0.7628, 6.3723], [-1.826, 3.6301, 10.0105], [9.1357, -3.6359, 8.2025], [9.15, 0.7742, 8.192], [9.1371, -0.7884, 10.0167], [-1.8243, 3.6448, 13.6534], [9.0762, -3.707, 11.8624], [9.1328, 0.6979, 11.8771], [9.058, -0.9125, 13.7292], [3.6536, -3.639, 6.3738], [10.9381, -3.6562, 17.255], [9.1393, 0.7622, 15.4661], [9.149, -0.791, 17.301], [3.6829, -3.6361, 10.0505], [3.6545, 3.6551, 8.1778], [9.1496, 0.7735, 19.1086], [3.6622, 6.529, 10.011], [7.309, 1.5429, 13.6554], [7.3035, -1.5436, 11.8234], [7.3017, 1.5518, 17.3059], [7.1984, -1.309, 15.6015], [12.8187, -5.7434, 9.9931], [7.3049, -1.5241, 19.1261], [7.3337, 1.5233, 2.7167], [1.8494, 5.7388, 11.8263], [7.3252, 1.5342, 6.3704], [7.33, -1.5429, 4.5534], [7.3188, 1.5222, 10.0261], [7.3114, -1.5393, 8.1904], [-0.0032, 1.5424, 13.6546], [10.9636, -1.5541, 11.8379], [-0.0031, 1.5464, 17.2938], [10.9708, -1.5458, 15.473], [5.4826, -5.7489, 10.0036], [10.9697, -1.5459, 19.1279], [-0.002, 1.5457, 2.7343], [5.4869, 5.748, 11.8373], [0.005, 1.5539, 6.369], [10.9718, -1.5421, 4.5522], [-0.0062, 1.5317, 10.0191], [10.9743, -1.5317, 8.188], [3.6382, 1.5427, 13.6536], [3.643, -1.5344, 11.8369], [3.6347, 1.5561, 17.305], [3.6332, -1.5232, 15.4903], [9.1475, -5.7704, 10.0054], [3.6333, -1.5517, 19.1382], [3.769, 1.308, 2.6057], [-1.8177, 5.7428, 11.8252], [3.6648, 1.5433, 6.3841], [3.6592, -1.5433, 4.5518], [3.657, 1.5392, 10.0167], [3.6498, -1.5226, 8.1814], [8.2221, -3.65, 14.5671]]}}}, {"form": 2, "energy, eV": {"r²SCAN": 0.13, "PBEsol": 0.43, "RPBE": 0.15}, "in r²SCAN": {"parts": [{"part": "Si vacancy", "site's multiplicity and symmetry": "4, m2m"}, {"part": "Hf on Si's site", "site's multiplicity and symmetry": "4, m2m"}], "the parts' distances from each other, from an antisite's lattice site": [3.66], "other atoms far off any site, with that distance": [["Hf", 0.86]], "its vibrations' entropy over form 1's, with thermal expansion, in k": -0.3, "its share of these defects at 300 °C": 0.04}}, {"form": 3, "energy, eV": {"r²SCAN": 0.14, "PBEsol": 0.39, "RPBE": 0.15}, "in r²SCAN": {"parts": [{"part": "Si vacancy", "site's multiplicity and symmetry": "4, m2m"}, {"part": "Hf on Si's site", "site's multiplicity and symmetry": "4, m2m"}], "the parts' distances from each other, from an antisite's lattice site": [5.16], "other atoms far off any site, with that distance": [["Hf", 0.81]], "its vibrations' entropy over form 1's, with thermal expansion, in k": 0.1, "its share of these defects at 300 °C": 0.11}}, {"form": 4, "energy, eV": {"r²SCAN": 0.31, "PBEsol": 0.52, "RPBE": 0.31}, "in r²SCAN": {"parts": [{"part": "Si vacancy", "site's multiplicity and symmetry": "4, m2m"}, {"part": "Hf on Si's site", "site's multiplicity and symmetry": "4, m2m"}], "the parts' distances from each other, from an antisite's lattice site": [3.64], "other atoms far off any site, with that distance": [["Hf", 0.77]]}}, {"form": 5, "energy, eV": {"r²SCAN": 0.35, "PBEsol": 0.62, "RPBE": 0.35}, "in r²SCAN": {"parts": [{"part": "Si vacancy", "site's multiplicity and symmetry": "4, m2m"}, {"part": "Hf on Si's site", "site's multiplicity and symmetry": "4, m2m"}], "the parts' distances from each other, from an antisite's lattice site": [4.37], "other atoms far off any site, with that distance": [["Hf", 0.85]]}}, {"form": 6, "energy, eV": {"r²SCAN": 0.45, "PBEsol": 0.67, "RPBE": 0.45}, "in r²SCAN": {"parts": [{"part": "Si vacancy", "site's multiplicity and symmetry": "4, m2m"}, {"part": "Hf on Si's site", "site's multiplicity and symmetry": "4, m2m"}], "the parts' distances from each other, from an antisite's lattice site": [3.41], "other atoms far off any site, with that distance": [["Hf", 0.94]]}}, {"form": 7, "energy, eV": {"r²SCAN": 0.51, "PBEsol": 0.74, "RPBE": 0.51}, "in r²SCAN": {"parts": [{"part": "Si vacancy", "site's multiplicity and symmetry": "4, m2m"}, {"part": "Hf on Si's site", "site's multiplicity and symmetry": "4, m2m"}], "the parts' distances from each other, from an antisite's lattice site": [3.4], "other atoms far off any site, with that distance": [["Hf", 0.93]]}}, {"form": 8, "energy, eV": {"r²SCAN": 0.91, "PBEsol": 1.08, "RPBE": 0.86}, "in r²SCAN": {"parts": [{"part": "Si vacancy", "site's multiplicity and symmetry": "4, m2m"}, {"part": "Hf on Si's site", "site's multiplicity and symmetry": "4, m2m"}], "the parts' distances from each other, from an antisite's lattice site": [4.99], "other atoms far off any site, with that distance": [["Hf", 0.81]]}}, {"form": 9, "energy, eV": {"r²SCAN": 1.23, "PBEsol": 1.31, "RPBE": 1.09}, "in r²SCAN": {"parts": [{"part": "Si vacancy", "site's multiplicity and symmetry": "4, m2m"}, {"part": "Hf on Si's site", "site's multiplicity and symmetry": "4, m2m"}], "the parts' distances from each other, from an antisite's lattice site": [4.99]}}, {"form": 10, "energy, eV": {"r²SCAN": 1.35, "PBEsol": 1.33, "RPBE": 1.12}, "in r²SCAN": {"parts": ["Hf vacancy", {"part": "Hf on Si's site", "site's multiplicity and symmetry": "4, m2m"}, {"part": "Hf on Si's site", "site's multiplicity and symmetry": "4, m2m"}], "the parts' distances from each other, from an antisite's lattice site": [2.69, 2.69, 5.16], "other atoms far off any site, with that distance": [["Hf", 0.93], ["Hf", 0.93]]}}, {"form": 11, "energy, eV": {"r²SCAN": 1.75, "PBEsol": 1.8, "RPBE": 1.51}, "in r²SCAN": {"parts": ["Hf vacancy", {"part": "Hf on Si's site", "site's multiplicity and symmetry": "4, m2m"}, {"part": "Hf on Si's site", "site's multiplicity and symmetry": "4, m2m"}], "the parts' distances from each other, from an antisite's lattice site": [2.79, 2.69, 4.99], "other atoms far off any site, with that distance": [["Hf", 0.92], ["Hf", 0.85]]}}, {"form": 12, "energy, eV": {"r²SCAN": 1.91, "PBEsol": 1.87, "RPBE": 1.77}, "in r²SCAN": {"parts": [{"part": "Si vacancy", "site's multiplicity and symmetry": "4, m2m"}, {"part": "Hf on Si's site", "site's multiplicity and symmetry": "4, m2m"}], "the parts' distances from each other, from an antisite's lattice site": [2.39], "other atoms far off any site, with that distance": [["Hf", 1.2]]}}], "hops, with energies likewise": [{"hop": 1, "from form": 5, "to form": 2, "moves": ["Si goes 1.82 Å, from Si's site to Si's site"], "saddle, eV": {"r²SCAN": 0.64, "PBEsol": 0.91, "RPBE": 0.61}}, {"hop": 2, "from form": 3, "to form": 5, "moves": ["Si goes 1.91 Å, from Si's site to Si's site"], "saddle, eV": {"r²SCAN": 0.76, "PBEsol": 1.01, "RPBE": 0.72}}, {"hop": 3, "from form": 6, "to form": 7, "moves": ["Si goes 2.62 Å along about ⟨101⟩, from Si's site to Si's site"], "saddle, eV": {"r²SCAN": 1.25, "PBEsol": 1.42, "RPBE": 1.16}}, {"hop": 4, "from form": 2, "to form": 6, "moves": ["Si goes 3.01 Å along about ⟨2-10⟩, from Si's site to Si's site"], "saddle, eV": {"r²SCAN": 1.33, "PBEsol": 1.61, "RPBE": 1.26}, "r²SCAN Vineyard prefactor from form 1, THz": 0.56}, {"hop": 5, "from form": 3, "to form": 10, "moves": ["Hf goes 1.59 Å along about ⟨101⟩, from Hf's site to off the sites"], "saddle, eV": {"r²SCAN": 1.35, "PBEsol": 1.34, "RPBE": 1.12}, "r²SCAN Vineyard prefactor from form 1, THz": 14.0}, {"hop": 6, "from form": 7, "to form": 8, "moves": ["Si goes 2.52 Å along about ⟨10-1⟩, from Si's site to Si's site"], "saddle, eV": {"r²SCAN": 1.55, "PBEsol": 1.6, "RPBE": 1.4}}, {"hop": 7, "from form": 9, "to form": 1, "moves": ["Si goes 3.31 Å along about ⟨01-2⟩, from Si's site to Si's site", "Hf goes 1.28 Å, from Si's site to off the sites"], "saddle, eV": {"r²SCAN": 1.68, "PBEsol": 1.77, "RPBE": 1.51}}, {"hop": 8, "from form": 4, "to form": 7, "moves": ["Si goes 3.2 Å, from Si's site to Si's site"], "saddle, eV": {"r²SCAN": 1.74, "PBEsol": 1.91, "RPBE": 1.61}}, {"hop": 9, "from form": 11, "to form": 9, "moves": ["Hf goes 1.87 Å along about ⟨101⟩, from off the sites to Hf's site"], "saddle, eV": {"r²SCAN": 2.03, "PBEsol": 2.07, "RPBE": 1.76}, "r²SCAN Vineyard prefactor from form 1, THz": 19.0}, {"hop": 10, "from form": 8, "to form": 11, "moves": ["Hf goes 1.84 Å, from Hf's site to off the sites"], "saddle, eV": {"r²SCAN": 2.06, "PBEsol": 2.12, "RPBE": 1.81}, "r²SCAN Vineyard prefactor from form 1, THz": 7.5}, {"hop": 11, "from form": 12, "to form": 4, "moves": ["Si goes 1.9 Å, from Si's site to Si's site", "Hf goes 1.78 Å along about ⟨01-2⟩, from off the sites to Si's site"], "saddle, eV": {"r²SCAN": 2.21, "PBEsol": 2.15, "RPBE": 2.03}, "r²SCAN Vineyard prefactor from form 1, THz": 2.2}], "directions": {"along a": {"the hops in one period of r²SCAN's route, each in some orientation and sense": [5, 5, 2, 1, 4, 3, 3, 4, 1, 2], "limiting hop": {"r²SCAN": 5, "PBEsol": 4, "RPBE": 4}, "migration barrier, eV": {"r²SCAN": 1.35, "PBEsol": 1.61, "RPBE": 1.26, "spread": "0.35 eV, or 25% of their mean size"}, "form 1 isn't on this route, whose barrier from its own lowest form is, in eV": {"r²SCAN": 1.22, "PBEsol": 1.22, "RPBE": 1.11}, "activation energy, with its formation, eV": {"r²SCAN": 5.42, "PBEsol": 5.46, "RPBE": 4.88, "spread": "0.58 eV, or 11% of their mean size"}, "r²SCAN migration volume": 3.3, "rates": {"r²SCAN unstable mode, i THz": 0.8, "r²SCAN Vineyard prefactor from form 1, in the fixed cell, THz": 14.0, "prefactor with thermal expansion, as used, THz": 39.0, "prefactor in a method with another limiting hop or lowest form, from r²SCAN's vibrations of those, with thermal expansion, as used, THz": {"PBEsol": 13.0, "RPBE": 13.0}, "log10 of the passages over one such saddle each way, per second, over the number of defects in the lowest form": {"100 °C": {"r²SCAN": -4.7, "PBEsol": -8.6, "RPBE": -3.8, "spread": 4.8}, "300 °C": {"r²SCAN": 1.7, "PBEsol": -1.0, "RPBE": 2.1, "spread": 3.1}, "400 °C": {"r²SCAN": 3.5, "PBEsol": 1.1, "RPBE": 3.7, "spread": 2.6}}}, "log10 of the defect's own diffusion coefficient at 300 °C, in cm²/s": {"r²SCAN": -14.3, "PBEsol": -16.5, "RPBE": -13.5}, "limiting saddle, in r²SCAN": {"moving atoms": [{"element": "Hf", "off the straight line": 0.08, "neighbours": {"Si": "1 at 2.59, 1 at 2.71, 1 at 2.73, 1 at 2.80, 1 at 2.89, 1 at 2.91", "Hf": "1 at 2.86, 1 at 2.92, 1 at 3.19"}, "Bader charge": 1.2, "Bader volume": 15.5}], "structure": {"elements, in order": "Si70Hf37", "positions": [[7.3114, -3.6673, 13.6646], [7.3087, 3.6574, 11.8438], [1.814, -0.7779, 2.7093], [1.8049, 3.6708, 6.4088], [7.3028, 3.6337, 15.4752], [2.0522, 0.8551, 4.385], [1.8284, -0.6995, 6.3584], [1.8205, 3.647, 10.0219], [12.8105, -3.6413, 8.1913], [1.786, 0.7541, 8.2326], [1.8257, -0.8016, 10.0231], [1.8296, 3.636, 13.6498], [12.8156, -3.6393, 11.8311], [1.8234, 0.7656, 11.8304], [1.8259, -0.7735, 13.6509], [7.2972, -3.6339, 6.3568], [12.7665, -3.6745, 15.4581], [1.8289, 0.7773, 15.4724], [1.8351, -0.7841, 17.2927], [7.331, -3.6591, 9.995], [7.3085, 3.6635, 8.1981], [1.8331, 0.7579, 19.0928], [-3.6036, 6.8162, 10.1801], [10.9791, -3.6656, 13.6858], [0.0008, 3.6342, 11.8266], [10.6646, -6.4266, 12.0419], [5.5264, -0.8655, 2.7329], [5.4689, 3.658, 6.3948], [-0.0001, 3.6445, 15.4608], [5.4163, -0.4662, 6.172], [5.4944, 3.6684, 10.0243], [5.4839, -3.6396, 8.1844], [5.4711, 0.7532, 8.1954], [5.479, -0.7801, 10.0079], [5.4824, 3.6446, 13.6531], [5.5202, -3.6948, 11.8582], [5.4825, 0.7737, 11.8277], [5.4861, -0.7757, 13.6492], [10.9722, -3.644, 6.3533], [5.4613, -3.6354, 15.4801], [5.4873, 0.7609, 15.4709], [5.4881, -0.8078, 17.279], [10.9868, -3.6257, 9.9705], [-0.0171, 3.657, 8.1923], [5.5307, 0.7453, 19.0684], [-0.0069, 6.6067, 10.0388], [3.6543, -3.6455, 13.6557], [3.6641, 3.6605, 11.8372], [14.6502, -6.5481, 11.8229], [9.1364, -0.7887, 2.7319], [-1.8371, 3.6454, 6.3785], [3.6525, 3.6605, 15.4677], [9.0869, 0.7521, 4.5684], [9.1238, -0.7784, 6.3702], [-1.84, 3.6497, 10.0121], [9.1343, -3.5934, 8.1503], [9.1284, 0.8048, 8.1651], [9.1243, -0.7651, 9.9801], [-1.8299, 3.6124, 13.6494], [9.1531, -3.6227, 11.7931], [9.1323, 0.7687, 11.8245], [9.1393, -0.7647, 13.6507], [3.6654, -3.6533, 6.3707], [9.1612, -3.6207, 15.5229], [9.1422, 0.7714, 15.4749], [9.1476, -0.7661, 17.3199], [3.6594, -3.6586, 10.0058], [3.6616, 3.7029, 8.2304], [9.1337, 0.7998, 19.134], [3.6681, 6.5166, 10.0107], [7.3077, 1.5236, 13.6501], [7.3072, -1.5329, 11.812], [7.3195, 1.536, 17.2873], [7.3302, -1.5654, 15.461], [12.7545, -5.7589, 10.0566], [7.3065, -1.5224, 19.1353], [7.3812, 1.5179, 2.6436], [1.8235, 5.7447, 11.8201], [7.2816, 1.5539, 6.3641], [7.3049, -1.5384, 4.5471], [7.301, 1.5379, 10.0066], [7.2726, -1.5018, 8.1473], [0.0004, 1.5224, 13.6472], [10.9464, -1.5669, 11.8404], [0.0059, 1.5297, 17.291], [10.9746, -1.5182, 15.4946], [5.4854, -5.7558, 9.9991], [11.0025, -1.4948, 19.1542], [-0.1025, 1.5119, 2.8365], [5.4858, 5.768, 11.8388], [0.027, 1.5382, 6.3387], [10.978, -1.5351, 4.5549], [-0.0156, 1.5374, 10.0119], [10.9692, -1.5199, 8.1723], [3.6573, 1.5369, 13.6511], [3.6587, -1.5374, 11.8311], [3.6641, 1.5465, 17.277], [3.6546, -1.5302, 15.4719], [9.2523, -5.7363, 9.8227], [3.6559, -1.5202, 19.1402], [4.7886, 1.2885, 3.9691], [-1.7988, 5.7103, 11.8305], [3.549, 1.5743, 6.5324], [3.6138, -1.6147, 4.5634], [3.6511, 1.5464, 10.0222], [3.6573, -1.5258, 8.1646], [7.816, -5.9024, 12.2386]]}}}, "along b": {"the hops in one period of r²SCAN's route, each in some orientation and sense": [11, 8, 6, 10, 9, 7, 7, 9, 10, 6, 8, 11], "limiting hop": {"r²SCAN": 11, "PBEsol": 11, "RPBE": 11}, "migration barrier, eV": {"r²SCAN": 2.21, "PBEsol": 2.15, "RPBE": 2.03, "spread": "0.18 eV, or 8% of their mean size"}, "activation energy, with its formation, eV": {"r²SCAN": 6.27, "PBEsol": 6.0, "RPBE": 5.65, "spread": "0.62 eV, or 10% of their mean size"}, "r²SCAN migration volume": 3.8, "rates": {"r²SCAN unstable mode, i THz": 1.9, "r²SCAN Vineyard prefactor from form 1, in the fixed cell, THz": 2.2, "prefactor with thermal expansion, as used, THz": 7.1, "log10 of the passages over one such saddle each way, per second, over the number of defects in the lowest form": {"100 °C": {"r²SCAN": -16.9, "PBEsol": -16.1, "RPBE": -14.5, "spread": 2.4}, "300 °C": {"r²SCAN": -6.5, "PBEsol": -6.0, "RPBE": -5.0, "spread": 1.5}, "400 °C": {"r²SCAN": -3.7, "PBEsol": -3.2, "RPBE": -2.3, "spread": 1.4}}}, "log10 of the defect's own diffusion coefficient at 300 °C, in cm²/s": {"r²SCAN": -21.5, "PBEsol": -20.9, "RPBE": -19.9}, "limiting saddle, in r²SCAN": {"moving atoms": [{"element": "Si", "off the straight line": 0.05, "neighbours": {"Si": "1 at 2.41, 1 at 3.30", "Hf": "2 at 2.76, 3 at 2.82, 2 at 2.87"}, "Bader charge": -1.18, "Bader volume": 21.5}, {"element": "Hf", "off the straight line": 0.08, "neighbours": {"Si": "1 at 2.67, 1 at 2.83, 1 at 3.03", "Hf": "2 at 2.69, 2 at 3.03, 2 at 3.14"}, "Bader charge": 0.55, "Bader volume": 19.0}], "structure": {"elements, in order": "Si70Hf37", "positions": [[7.3121, -3.6721, 13.6619], [7.3122, 3.7754, 11.8343], [1.828, 3.6419, 6.3643], [7.3121, 3.719, 15.4472], [1.8281, 0.6067, 4.4514], [1.828, -0.7513, 6.3895], [1.828, 3.6297, 9.9945], [12.7962, -3.6248, 8.1967], [1.8281, 0.7664, 8.2037], [1.828, -0.7904, 10.0232], [1.828, 3.6328, 13.6689], [12.7962, -3.6317, 11.8434], [1.828, 0.7506, 11.8418], [1.828, -0.7829, 13.6657], [7.3121, -3.6495, 6.3781], [12.7962, -3.6384, 15.4813], [1.828, 0.7632, 15.4853], [1.828, -0.7778, 17.3115], [7.3121, -3.6876, 10.0377], [7.3121, 3.6603, 8.2032], [1.828, 0.706, 19.1729], [-3.6561, 6.6795, 10.2607], [10.9615, -3.6531, 13.6662], [0.0592, 3.5872, 11.8261], [10.9809, -6.5179, 11.8256], [5.5025, -0.7252, 2.7464], [5.4795, 3.65, 6.3841], [-0.0007, 3.6647, 15.4834], [5.4947, 0.7974, 4.5774], [5.4887, -0.7796, 6.3854], [5.4743, 3.6225, 9.9951], [5.4883, -3.6524, 8.2188], [5.4845, 0.775, 8.1965], [5.4926, -0.7681, 10.0258], [5.4863, 3.7075, 13.6368], [5.5072, -3.6761, 11.8485], [5.4884, 0.7871, 11.8439], [5.4893, -0.7709, 13.6616], [10.9629, -3.6301, 6.365], [5.4961, -3.6387, 15.4789], [5.4864, 0.7891, 15.4736], [5.4733, -0.7459, 17.3047], [10.9532, -3.6523, 10.0191], [0.002, 3.6437, 8.1779], [5.4897, 0.8511, 19.0982], [0.0915, 6.5905, 9.9409], [3.6628, -3.6531, 13.6662], [3.5968, 3.5872, 11.8261], [14.6115, -6.5181, 11.8256], [9.1216, -0.7254, 2.7464], [-1.8234, 3.65, 6.3841], [3.6568, 3.6647, 15.4834], [9.1295, 0.7974, 4.5774], [9.1355, -0.7795, 6.3854], [-1.8181, 3.6225, 9.9952], [9.1359, -3.6524, 8.2188], [9.1398, 0.7751, 8.1965], [9.1317, -0.7679, 10.0258], [-1.8302, 3.7074, 13.6367], [9.117, -3.6761, 11.8484], [9.136, 0.7872, 11.8439], [9.135, -0.7708, 13.6616], [3.6614, -3.6302, 6.365], [9.1281, -3.6387, 15.479], [9.1379, 0.7891, 15.4737], [9.151, -0.746, 17.3047], [3.6711, -3.6523, 10.0191], [3.6541, 3.6437, 8.1779], [9.1346, 0.8509, 19.0983], [3.5645, 6.5903, 9.941], [7.3121, 1.5929, 13.6498], [7.3121, -1.544, 11.8429], [7.3122, 1.5688, 17.2786], [7.3121, -1.5155, 15.4845], [12.7962, -5.7195, 10.0033], [7.3121, -1.5402, 19.0668], [7.3121, 1.5495, 2.7376], [1.8279, 5.7417, 11.8335], [7.3121, 1.5531, 6.3886], [7.3121, -1.5264, 4.5689], [7.3121, 1.5478, 10.0199], [7.3121, -1.5457, 8.2085], [0.0069, 1.5308, 13.6685], [10.9612, -1.5451, 11.843], [0.0141, 1.5444, 17.3077], [10.9668, -1.5359, 15.4896], [5.4753, -5.7841, 10.0282], [10.9805, -1.528, 19.159], [-0.0413, 1.5494, 2.7659], [5.1727, 5.6886, 11.7009], [0.0223, 1.5348, 6.3565], [10.9409, -1.4949, 4.5854], [0.0048, 1.5191, 10.0084], [10.9669, -1.5393, 8.2092], [3.6491, 1.5308, 13.6684], [3.6631, -1.5451, 11.843], [3.6419, 1.5444, 17.3076], [3.6575, -1.5359, 15.4896], [9.1489, -5.7841, 10.0282], [3.6438, -1.528, 19.159], [3.6974, 1.5495, 2.7659], [-1.5166, 5.6887, 11.7008], [3.6338, 1.5348, 6.3566], [3.6834, -1.4949, 4.5855], [3.6513, 1.5191, 10.0084], [3.6573, -1.5393, 8.2092], [7.3122, -8.0538, 13.0855]]}}}, "along c": {"the hops in one period of r²SCAN's route, each in some orientation and sense": [5, 5, 2, 1, 4, 3, 3, 4, 1, 2], "limiting hop": {"r²SCAN": 5, "PBEsol": 5, "RPBE": 5}, "migration barrier, eV": {"r²SCAN": 1.35, "PBEsol": 1.34, "RPBE": 1.12, "spread": "0.23 eV, or 18% of their mean size"}, "form 1 isn't on this route, whose barrier from its own lowest form is, in eV": {"r²SCAN": 1.22, "PBEsol": 1.22, "RPBE": 1.11}, "activation energy, with its formation, eV": {"r²SCAN": 5.42, "PBEsol": 5.19, "RPBE": 4.75, "spread": "0.67 eV, or 13% of their mean size"}, "r²SCAN migration volume": 3.3, "rates": {"r²SCAN unstable mode, i THz": 0.8, "r²SCAN Vineyard prefactor from form 1, in the fixed cell, THz": 14.0, "prefactor with thermal expansion, as used, THz": 39.0, "log10 of the passages over one such saddle each way, per second, over the number of defects in the lowest form": {"100 °C": {"r²SCAN": -4.7, "PBEsol": -4.4, "RPBE": -1.6, "spread": 3.1}, "300 °C": {"r²SCAN": 1.7, "PBEsol": 1.8, "RPBE": 3.7, "spread": 2.0}, "400 °C": {"r²SCAN": 3.5, "PBEsol": 3.6, "RPBE": 5.2, "spread": 1.7}}}, "log10 of the defect's own diffusion coefficient at 300 °C, in cm²/s": {"r²SCAN": -13.5, "PBEsol": -13.3, "RPBE": -11.5}, "limiting saddle, in r²SCAN": {"moving atoms": [{"element": "Hf", "off the straight line": 0.08, "neighbours": {"Si": "1 at 2.59, 1 at 2.71, 1 at 2.73, 1 at 2.80, 1 at 2.89, 1 at 2.91", "Hf": "1 at 2.86, 1 at 2.92, 1 at 3.19"}, "Bader charge": 1.2, "Bader volume": 15.5}], "structure": {"elements, in order": "Si70Hf37", "positions": [[7.3114, -3.6673, 13.6646], [7.3087, 3.6574, 11.8438], [1.814, -0.7779, 2.7093], [1.8049, 3.6708, 6.4088], [7.3028, 3.6337, 15.4752], [2.0522, 0.8551, 4.385], [1.8284, -0.6995, 6.3584], [1.8205, 3.647, 10.0219], [12.8105, -3.6413, 8.1913], [1.786, 0.7541, 8.2326], [1.8257, -0.8016, 10.0231], [1.8296, 3.636, 13.6498], [12.8156, -3.6393, 11.8311], [1.8234, 0.7656, 11.8304], [1.8259, -0.7735, 13.6509], [7.2972, -3.6339, 6.3568], [12.7665, -3.6745, 15.4581], [1.8289, 0.7773, 15.4724], [1.8351, -0.7841, 17.2927], [7.331, -3.6591, 9.995], [7.3085, 3.6635, 8.1981], [1.8331, 0.7579, 19.0928], [-3.6036, 6.8162, 10.1801], [10.9791, -3.6656, 13.6858], [0.0008, 3.6342, 11.8266], [10.6646, -6.4266, 12.0419], [5.5264, -0.8655, 2.7329], [5.4689, 3.658, 6.3948], [-0.0001, 3.6445, 15.4608], [5.4163, -0.4662, 6.172], [5.4944, 3.6684, 10.0243], [5.4839, -3.6396, 8.1844], [5.4711, 0.7532, 8.1954], [5.479, -0.7801, 10.0079], [5.4824, 3.6446, 13.6531], [5.5202, -3.6948, 11.8582], [5.4825, 0.7737, 11.8277], [5.4861, -0.7757, 13.6492], [10.9722, -3.644, 6.3533], [5.4613, -3.6354, 15.4801], [5.4873, 0.7609, 15.4709], [5.4881, -0.8078, 17.279], [10.9868, -3.6257, 9.9705], [-0.0171, 3.657, 8.1923], [5.5307, 0.7453, 19.0684], [-0.0069, 6.6067, 10.0388], [3.6543, -3.6455, 13.6557], [3.6641, 3.6605, 11.8372], [14.6502, -6.5481, 11.8229], [9.1364, -0.7887, 2.7319], [-1.8371, 3.6454, 6.3785], [3.6525, 3.6605, 15.4677], [9.0869, 0.7521, 4.5684], [9.1238, -0.7784, 6.3702], [-1.84, 3.6497, 10.0121], [9.1343, -3.5934, 8.1503], [9.1284, 0.8048, 8.1651], [9.1243, -0.7651, 9.9801], [-1.8299, 3.6124, 13.6494], [9.1531, -3.6227, 11.7931], [9.1323, 0.7687, 11.8245], [9.1393, -0.7647, 13.6507], [3.6654, -3.6533, 6.3707], [9.1612, -3.6207, 15.5229], [9.1422, 0.7714, 15.4749], [9.1476, -0.7661, 17.3199], [3.6594, -3.6586, 10.0058], [3.6616, 3.7029, 8.2304], [9.1337, 0.7998, 19.134], [3.6681, 6.5166, 10.0107], [7.3077, 1.5236, 13.6501], [7.3072, -1.5329, 11.812], [7.3195, 1.536, 17.2873], [7.3302, -1.5654, 15.461], [12.7545, -5.7589, 10.0566], [7.3065, -1.5224, 19.1353], [7.3812, 1.5179, 2.6436], [1.8235, 5.7447, 11.8201], [7.2816, 1.5539, 6.3641], [7.3049, -1.5384, 4.5471], [7.301, 1.5379, 10.0066], [7.2726, -1.5018, 8.1473], [0.0004, 1.5224, 13.6472], [10.9464, -1.5669, 11.8404], [0.0059, 1.5297, 17.291], [10.9746, -1.5182, 15.4946], [5.4854, -5.7558, 9.9991], [11.0025, -1.4948, 19.1542], [-0.1025, 1.5119, 2.8365], [5.4858, 5.768, 11.8388], [0.027, 1.5382, 6.3387], [10.978, -1.5351, 4.5549], [-0.0156, 1.5374, 10.0119], [10.9692, -1.5199, 8.1723], [3.6573, 1.5369, 13.6511], [3.6587, -1.5374, 11.8311], [3.6641, 1.5465, 17.277], [3.6546, -1.5302, 15.4719], [9.2523, -5.7363, 9.8227], [3.6559, -1.5202, 19.1402], [4.7886, 1.2885, 3.9691], [-1.7988, 5.7103, 11.8305], [3.549, 1.5743, 6.5324], [3.6138, -1.6147, 4.5634], [3.6511, 1.5464, 10.0222], [3.6573, -1.5258, 8.1646], [7.816, -5.9024, 12.2386]]}}}}, "for reference, copper's vacancy, calculated alike": {"migration barrier, eV": {"r²SCAN": 0.81, "PBEsol": 0.82, "RPBE": 0.69}, "activation energy, with its formation, eV": {"r²SCAN": 1.96, "PBEsol": 2.07, "RPBE": 1.68}}, "run_times": ["r²SCAN relaxation of the crystal, and its stresses in each functional, in our DFT code (6 atoms): 218 s on 16 vCPUs (AMD EPYC).", "r²SCAN relaxation in our DFT code (108 atoms): 17 s on 16 vCPUs (AMD EPYC).", "r²SCAN single point, with a search for lower electronic states, in our DFT code (108 atoms): 450 s on 16 vCPUs (Intel Xeon).", "PBEsol single point, with a search for lower electronic states, in our DFT code (108 atoms): 221 s on 16 vCPUs (AMD EPYC).", "RPBE single point, with a search for lower electronic states, in our DFT code (108 atoms): 243 s on 16 vCPUs (AMD EPYC).", "r²SCAN vibrations in our DFT code, 6 runs (107 to 108 atoms): 20 to 831 s each on one H200.", "search for forms and paths on a learned potential (107 atoms): 1,850 s on 16 vCPUs (Intel Xeon).", "r²SCAN single points on proposed structures in our DFT code, 8 runs (107 atoms): 9 to 24 s each on one H200.", "r²SCAN single points on proposed structures in our DFT code (107 atoms): 15 s on one H100.", "r²SCAN relaxation in our DFT code, 12 runs (107 atoms): 9 to 15 s each on one H200.", "r²SCAN relaxation in our DFT code (107 atoms): 11 s on one H100.", "r²SCAN climbing-image elastic band in our DFT code, 10 runs (107 atoms): 19 to 44 s each on one H200.", "r²SCAN climbing-image elastic band in our DFT code (107 atoms): 21 s on one H100.", "r²SCAN single point, with a search for lower electronic states, in our DFT code, 23 runs (107 atoms): 18 to 31 s each on one H200.", "PBEsol single point, with a search for lower electronic states, in our DFT code, 23 runs (107 atoms): 13 to 24 s each on one H200.", "RPBE single point, with a search for lower electronic states, in our DFT code, 23 runs (107 atoms): 13 to 36 s each on one H200."]}